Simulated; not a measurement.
{"formula": "Fr2VS2", "space_group": "Ibam", "property": "magnetic ground state among collinear orders", "method": {"name": "r²SCAN+rVV10", "program": "dft", "known_error": "On insulators without a U in our tests, it told rightly whether a magnet has a net moment or is an antiferromagnet in 124 of 135, missed measured ordered moments by 0.4 μB on average, and gave an order to 9 of 22 that really have none."}, "notes": ["The moments are spins alone, and a site's is that within a sphere whose radius is about 0.4 of its atom's shortest bond.", "The values with spin–orbit coupling rest on a further run, with no atom moved and the spins started along c. All the others leave it out.", "Nearly all the compounds of Fr from which the hull is built are copies of like elements' compounds, so a missing competing phase is likelier than usual.", "Without a U, the gap in r²SCAN+rVV10 of a compound with moments on an open d shell can be several times too narrow."], "caution": "Some of these results are doubtful; see the notes after them.", "structure": {"cell": {"a": 7.368, "b": 14.013, "c": 6.448}, "sites": [["Fr", "8j", 0.1594, 0.347, 0], ["V", "4a", 0, 0, 0.25], ["S", "8j", 0.1685, 0.0907, 0]], "relaxed_in": "r²SCAN+rVV10", "starting_structure": "a guess, made by putting other elements into another crystal's structure, with its cell estimated from like compounds, by learned potentials and a fit to DFT's volumes"}, "values": {"magnetic_order": "antiferromagnetic", "kind_of_order_is_decided_in_this_method": true, "net_moment_μB_per_formula_unit": 0.0, "site_moments_μB": {"V": [2.04, -2.04]}, "with_spin_orbit": {"sizes_of_spin_moments_μB": {"V": 2.04}}, "without_it_on_the_same_k_points": {"sizes_of_spin_moments_μB": {"V": 2.04}}, "list_of_orders": [{"order": "spins opposed in half of the V–V pairs at 3.14 Å, none at 7.54 Å and half at 7.98 Å", "energy_meV_per_magnetic_atom": -111}, {"order": "spins opposed in half of the V–V pairs at 3.14 Å, all at 7.54 Å and half at 7.98 Å", "energy_meV_per_magnetic_atom": -109}, {"order": "the ground state's order (spins opposed in all of the V–V pairs at 3.14 Å, all at 7.54 Å and half at 7.98 Å)", "energy_meV_per_magnetic_atom": -109}, {"order": "spins opposed in all of the V–V pairs at 3.14 Å, none at 7.54 Å and none at 7.98 Å", "energy_meV_per_magnetic_atom": -107}, {"order": "parallel spins", "energy_meV_per_magnetic_atom": 0}]}, "ground_state": {"method": "r²SCAN+rVV10", "program": "dft", "energy_above_hull_meV_per_atom": 88}, "notes_on_the_results": {"notes": ["By their coarse meshes of k-points, the list's energies can be several meV off.", "Spins are opposed in all of the V–V pairs at 3.22 Å.", "This is the lowest state found from nine collinear starts. The list's distances and energies, per V, are from rougher runs with fewer k-points, on the structure relaxed from parallel spins. With the two compared states relaxed and with the full k-points, this state lies 130 meV per V below parallel spins. The order that is lowest in the list was relaxed too, and ended clearly higher. The list leaves out further states, from −107 up."]}}